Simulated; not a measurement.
{"subject": "Segregation of Mo to the Σ5 (310)[001] symmetric tilt boundary of Rh (fcc)", "series": ["Guests at the Σ5 (310)[001] symmetric tilt boundary of Rh (fcc), in which the guest changes", "Mo at the grain boundaries of Rh (fcc), in which the boundary changes", "Mo at the Σ5 (310)[001] symmetric tilt boundary of fcc metals, in which the host changes"], "method": "Plane-wave PAW r²SCAN, at a cutoff of 450 eV, with no spin–orbit coupling, zero-point energy or entropy. The periodic cell has 152 sites and one guest for every 0.91 nm² of the boundary, 9.7 Å from its images. Its size is fixed, and its second boundary, whose atoms are held, is 11.8 Å away. The learned potential PET-MAD proposed forms at the boundary from 21 starts. r²SCAN relaxed 6 of those forms, mostly the likeliest to be lowest. The perfect crystal, in a cell of 108 sites, was searched likewise. The starts had the guest both on sites and in holes, and an atom that it replaces goes to the perfect crystal. A guest beside a vacancy wasn't tried, and a large one may lie lower there. Relaxations ran to 0.015 eV/Å, looser than the program's default, on 4 k-points with a Gaussian smearing of 0.25 eV. Each energy is a single point on 28 k-points, at a smearing of 0.15 eV, with a search for lower electronic states, extrapolated to no smearing. In those the program solves a few k-points and interpolates to the rest, which isn't its default, and the search's trials take a coarser mesh. The other cells' meshes are about as dense. The other methods are such single points on r²SCAN's lowest structures, scaled to their own volume of Rh: PBEsol (360 eV, lengths × 0.9943) and RPBE (360 eV, lengths × 1.0142). Neighbours are an element's atoms up to 1.25 times as far as its nearest. A segregation energy is a form's energy less that of the guest's lowest form in the perfect crystal, so a negative one means that the boundary binds it. Whether the guest would dissolve or precipitate isn't tested.", "known_errors": "In our tests on 14 cases in metals, twice the area moved the lowest segregation energy by 0.04 eV on average (6% of the mean size, and at most 0.20 eV), and the change in the work of separation by 0.05 eV on average (5% of the mean size, and at most 0.39 eV). Harder searches on other potentials found a form over 0.05 eV lower, in the bulk or at the boundary, in none of 40 random cases, and on the faces in 1 of 40.", "lab_check": "This sort missed its lab check, of segregation energies in metals. Differences between guests' enthalpies in one metal were off by 0.43 eV, or 139% of their measured size. The median of three of our higher-energy boundaries stood for a polycrystal. Ours is the lowest site's energy at 0 K, while a measurement is made hot, and averages over many sites.", "clean_boundary": {"method": "r²SCAN", "crystal": "fcc", "sigma": 5, "disorientation_deg": 36.87, "energy_J_m2": 1.458, "excess_volume_A": 0.35, "work_of_separation_J_m2": 4.14, "roomiest_hole_radius_A": 2.08, "roomiest_hole_radius_in_the_bulk_A": 1.9, "repeat_in_coincidence_cells": 1, "found_by": "A search of 3,467 trials on interatomic potentials, ranked by the learned PET-MAD, varied the grains' slide, the boundary's number of atoms and its repeat, at the crystal's composition. r²SCAN relaxed the lowest candidates, and this is the lowest of those that ended soundly, or the simplest that ties with it."}, "in_the_perfect_crystal": [{"form": "in place of Rh", "r²SCAN": {"site_without_the_guest": {"neighbours": "12 Rh at a mean 2.69 Å", "Voronoi_volume_A3": 13.7}, "guest_to_neighbours_A": {"Rh": [2.67, 2.67, 2.67, 2.67, 2.67, 2.67, 2.67, 2.67, 2.67, 2.67, 2.67, 2.67]}, "guest_Voronoi_volume_A3": 13.5, "largest_move_of_the_host_A": 0.03, "guest_Bader_charge_e": 1.08}}], "at_the_boundary": [{"form": "in place of Rh, 3.5 Å from the plane (the tightest site)", "such_places_per_nm2": 8.76, "r²SCAN": {"site_without_the_guest": {"neighbours": "12 Rh at a mean 2.68 Å", "Voronoi_volume_A3": 13.7}, "guest_to_neighbours_A": {"Rh": [2.6, 2.6, 2.65, 2.66, 2.66, 2.68, 2.69, 2.69, 2.71, 2.71, 2.71, 2.72]}, "guest_Voronoi_volume_A3": 13.5, "largest_move_of_the_host_A": 0.06, "guest_Bader_charge_e": 1.1, "segregation_energy_eV": -0.21}}, {"form": "in place of Rh, 2.3 Å from the plane", "such_places_per_nm2": 8.76, "r²SCAN": {"site_without_the_guest": {"neighbours": "11 Rh at a mean 2.67 Å", "Voronoi_volume_A3": 14.2}, "guest_to_neighbours_A": {"Rh": [2.56, 2.56, 2.64, 2.65, 2.66, 2.66, 2.68, 2.7, 2.74, 2.75, 2.75]}, "guest_Voronoi_volume_A3": 14.1, "largest_move_of_the_host_A": 0.06, "guest_Bader_charge_e": 1.08, "segregation_energy_eV": -0.04}}, {"form": "in place of Rh, 2.9 Å from the plane", "such_places_per_nm2": 8.76, "r²SCAN": {"site_without_the_guest": {"neighbours": "12 Rh at a mean 2.69 Å", "Voronoi_volume_A3": 13.8}, "guest_to_neighbours_A": {"Rh": [2.6, 2.63, 2.65, 2.65, 2.69, 2.69, 2.69, 2.69, 2.69, 2.7, 2.71, 2.71]}, "guest_Voronoi_volume_A3": 13.5, "largest_move_of_the_host_A": 0.05, "guest_Bader_charge_e": 1.08, "segregation_energy_eV": 0.05}}, {"form": "in place of Rh, 1.8 Å from the plane", "such_places_per_nm2": 8.76, "r²SCAN": {"site_without_the_guest": {"neighbours": "10 Rh at a mean 2.64 Å", "Voronoi_volume_A3": 14.3}, "guest_to_neighbours_A": {"Rh": [2.43, 2.59, 2.59, 2.61, 2.64, 2.64, 2.65, 2.65, 2.7, 2.7]}, "guest_Voronoi_volume_A3": 14.0, "largest_move_of_the_host_A": 0.05, "guest_Bader_charge_e": 1.07, "segregation_energy_eV": 0.06}}, {"form": "in place of Rh, 0.6 Å from the plane", "such_places_per_nm2": 8.76, "r²SCAN": {"site_without_the_guest": {"neighbours": "9 Rh at a mean 2.63 Å", "Voronoi_volume_A3": 14.4}, "guest_to_neighbours_A": {"Rh": [2.41, 2.55, 2.55, 2.57, 2.62, 2.66, 2.66, 2.67, 2.67]}, "guest_Voronoi_volume_A3": 13.9, "largest_move_of_the_host_A": 0.09, "guest_Bader_charge_e": 1.03, "segregation_energy_eV": 0.2}}, {"form": "in place of Rh, 1.0 Å from the plane (the roomiest site)", "such_places_per_nm2": 8.76, "r²SCAN": {"site_without_the_guest": {"neighbours": "11 Rh at a mean 2.78 Å", "Voronoi_volume_A3": 16.0}, "guest_to_neighbours_A": {"Rh": [2.66, 2.7, 2.7, 2.7, 2.7, 2.7, 2.7, 2.72, 2.74, 2.74, 3.31]}, "guest_Voronoi_volume_A3": 15.7, "largest_move_of_the_host_A": 0.05, "guest_Bader_charge_e": 1.05, "segregation_energy_eV": 0.33}}], "lowest_form": {"segregation_energy_eV": {"r²SCAN": -0.21, "PBEsol": -0.2, "RPBE": -0.19}, "agreement": "The methods agree on the sign. In r²SCAN, PBEsol and RPBE the boundary binds the guest. They span 0.02 eV, or 10% of the largest."}, "cohesion": {"method": "The cell is parted at the weakest cut that was found for the clean boundary (others may be as weak) by 13 Å of vacuum, with a dipole correction, and relaxed. The change in the work of separation is the guest's energy on the faces less that in its lowest form at the boundary (Rice and Wang's measure), so a positive one strengthens it and a negative one embrittles it. This is ideal brittle parting, with no plasticity, and it matters only as far as the guest gathers there. r²SCAN relaxed 3 of the potential's forms on the faces.", "lab_check": "This sort passed its lab check, of the sign of a guest's effect on cohesion in metals. Most of those measurements are loose, and the size of the change is unchecked.", "with_the_guest_in_its_lowest_form_on_or_just_under_either_face": {"form": "in place of Rh, 2.2 Å beneath the outermost plane of a face", "r²SCAN": {"site_without_the_guest": {"neighbours": "12 Rh at a mean 2.67 Å", "Voronoi_volume_A3": 13.4}, "guest_to_neighbours_A": {"Rh": [2.51, 2.57, 2.57, 2.61, 2.68, 2.68, 2.68, 2.69, 2.71, 2.74, 2.74, 2.74]}, "guest_Voronoi_volume_A3": 13.3, "largest_move_of_the_host_A": 0.09, "guest_Bader_charge_e": 1.14, "change_in_work_function_eV": -0.04, "segregation_energy_eV": -0.32}, "change_in_work_of_separation_eV_per_guest": {"r²SCAN": -0.11, "PBEsol": -0.12, "RPBE": -0.12}, "at_this_coverage": {"r²SCAN": {"J_m2": -0.02, "percent_of_the_clean_work": -0.5}}, "agreement": "The methods agree on the sign. In r²SCAN, PBEsol and RPBE it lowers the work of separation of the boundary. They span 0.01 eV, or 8% of the largest."}, "with_the_guest_left_where_that_cut_finds_it": "That cut misses the guest, which stays 2.8 Å under a face."}, "structure": {"about": "The lowest form at the boundary, relaxed in r²SCAN, in Å, from the guest outwards. The boundary is normal to z.", "cell": [[7.601, 6.009, 0.0], [-7.601, 6.009, 0.0], [0.0, 0.0, 23.541]], "atoms": "Mo 0.00 0.00 0.00; Rh -1.91 0.60 1.66; Rh 1.91 0.60 1.65; Rh 0.00 2.39 1.14; Rh -1.89 -1.80 0.55; Rh 1.89 -1.80 0.55; Rh 0.00 -1.18 2.40; Rh -1.88 1.79 -0.69; Rh 1.88 1.79 -0.69; Rh 0.00 -2.39 -1.26; Rh -1.89 -0.61 -1.84; Rh 1.89 -0.61 -1.84; Rh 0.00 1.17 -2.46; Rh 0.00 -3.61 1.15; Rh -3.80 0.00 -0.07; Rh 3.80 0.00 -0.07; Rh 0.00 3.60 -1.27; Rh 0.00 -1.22 -3.67; Rh -1.90 -0.11 4.01; Rh 1.90 -0.11 4.01; Rh -1.89 2.93 2.83; Rh 1.89 2.93 2.83; Rh -1.90 -3.10 2.83; Rh 1.91 -3.10 2.83; Rh -3.78 2.40 1.15; Rh 3.78 2.40 1.15; Rh -1.90 4.20 0.56; Rh 1.90 4.20 0.56; Rh -3.78 -2.39 -1.27; Rh 3.78 -2.40 -1.27; Rh -1.90 -4.20 -0.70; Rh 1.90 -4.20 -0.70; Rh -3.80 -1.20 2.42; Rh 3.80 -1.20 2.42; Rh -3.80 1.20 -2.47; Rh -1.90 0.58 -4.24; Rh 1.90 0.58 -4.24; Rh 3.80 1.20 -2.47; Rh -1.90 3.00 -3.09; Rh 1.90 3.00 -3.09; Rh -1.90 -3.00 -3.09; Rh 1.90 -3.00 -3.09; Rh 0.00 1.80 4.41; Rh 0.00 -4.83 -2.48; Rh -3.81 -1.22 -3.69; Rh 3.82 -1.22 -3.69; Rh 0.00 2.40 -4.89; Rh 0.00 4.87 2.46; Rh 0.00 -0.61 5.69; Rh -5.70 0.60 1.64; Rh 5.70 0.60 1.64; Rh 0.00 -6.01 -0.07; Rh -5.70 -0.62 -1.85; Rh 5.70 -0.62 -1.85; Rh 1.90 -2.42 5.18; Rh -1.90 -2.42 5.18; Rh 0.00 4.79 -3.67; Rh 0.00 -3.62 -4.87; Rh 3.79 1.80 4.40; Rh 0.00 -4.20 4.40; Rh -3.80 1.80 4.40; Rh 0.00 -0.01 -6.09; Rh -1.90 -1.81 -5.50; Rh 1.91 -1.81 -5.50; Rh 1.90 3.60 5.18; Rh -1.90 3.60 5.18; Rh -3.80 2.38 -4.87; Rh 3.80 2.38 -4.87; Rh 1.90 1.19 6.27; Rh -1.90 1.19 6.27; Rh -3.80 -0.61 5.68; Rh 3.80 -0.61 5.68; Rh 5.69 -0.09 4.00; Rh -5.69 -0.09 4.00; Rh -1.90 1.79 -6.59; Rh 1.90 1.79 -6.59; Rh -5.70 0.58 -4.25; Rh 5.70 0.58 -4.25; Rh -1.90 4.20 -5.50; Rh -3.80 -0.01 -6.10; Rh 1.91 4.20 -5.50; Rh 3.80 -0.01 -6.10; Rh 0.00 -3.01 6.90; Rh 0.00 3.00 6.90; Rh 0.00 -2.43 -7.37; Rh 0.00 5.40 5.68; Rh -1.90 -1.20 7.53; Rh 1.90 -1.20 7.52; Rh -1.90 -0.52 -7.77; Rh 1.90 -0.52 -7.77; Rh -1.90 -4.22 -6.59; Rh 1.90 -4.22 -6.59; Rh 0.00 0.60 8.10; Rh 0.00 3.58 -7.37; Rh -3.80 3.00 6.90; Rh 3.80 3.00 6.90; Rh 0.00 6.00 -6.09; Rh 5.70 1.19 6.27; Rh -5.70 1.19 6.27; Rh -3.80 -2.43 -7.37; Rh 3.80 -2.43 -7.37; Rh -3.80 0.60 8.10; Rh 3.80 0.60 8.10; Rh 1.90 2.39 8.68; Rh -1.90 2.39 8.68; Rh 0.00 0.58 -9.35; Rh -1.90 2.48 -8.94; Rh 1.90 2.48 -8.94; Rh 0.00 -1.81 9.30; Rh -5.70 -1.20 7.53; Rh 5.70 -1.20 7.53; Rh 1.90 -3.62 8.68; Rh -1.90 -3.62 8.68; Rh -5.70 -0.52 -7.77; Rh 5.70 -0.52 -7.77; Rh 0.00 -5.41 8.10; Rh -1.90 -3.53 -8.94; Rh 1.90 -3.53 -8.94; Rh -1.90 0.00 9.92; Rh 1.90 0.00 9.92; Rh -3.80 0.58 -9.35; Rh 3.80 0.58 -9.35; Rh 0.00 4.20 9.30; Rh -3.80 -1.81 9.30; Rh 3.80 -1.81 9.30; Rh -1.90 -1.21 -10.12; Rh 1.90 -1.21 -10.12; Rh 0.00 1.79 10.50; Rh 0.00 -5.43 -9.35; Rh 0.00 2.99 -10.62; Rh 0.00 -3.02 -10.62; Rh -3.80 1.79 10.50; Rh 3.80 1.79 10.50; Rh 0.00 -4.22 10.50; Rh -1.90 1.19 -11.21; Rh 1.90 1.20 -11.21; Rh -5.70 0.00 9.92; Rh 5.70 0.00 9.92; Rh -1.90 -2.43 11.07; Rh 1.90 -2.43 11.07; Rh -3.80 2.99 -10.62; Rh 3.80 2.99 -10.62; Rh -5.70 -1.21 -10.12; Rh 5.70 -1.21 -10.12; Rh 0.00 -0.62 11.70; Rh -1.90 3.58 11.07; Rh 1.90 3.58 11.07; Rh -3.80 -0.62 11.70; Rh 3.80 -0.62 11.70; Rh -5.70 1.19 -11.21; Rh 5.70 1.19 -11.21; Rh 0.00 5.39 11.70"}, "run_times": ["relaxations with the learned potential PET-MAD, which propose the guest's sites, 3 runs (108 to 152 atoms): 95 to 159 s each on 16 vCPUs (AMD EPYC).", "r²SCAN relaxation, 12 runs (108 to 152 atoms): 100 to 1,100 s each on 8 vCPUs (AMD EPYC, Intel Xeon).", "r²SCAN single point, with a search for lower electronic states, in the DFT code, 2 runs (108 to 152 atoms): 33 to 50 s each on one H200.", "r²SCAN single point, with a search for lower electronic states, in the DFT code, 9 runs (108 to 152 atoms): 361 to 6,804 s each on 16 vCPUs (AMD EPYC, Intel Xeon).", "PBEsol stresses of the perfect crystal, for its lattice, in the DFT code (1 atoms): 6 s on 16 vCPUs (AMD EPYC).", "PBEsol single point, with a search for lower electronic states, in the DFT code, 2 runs (108 atoms): 144 to 250 s each on 8 vCPUs (AMD EPYC).", "RPBE stresses of the perfect crystal, for its lattice, in the DFT code (1 atoms): 5 s on 16 vCPUs (AMD EPYC).", "RPBE single point, with a search for lower electronic states, in the DFT code, 2 runs (108 atoms): 247 to 373 s each on 8 vCPUs (AMD EPYC).", "PBEsol single point, with a search for lower electronic states, in the DFT code, 2 runs (152 atoms): 404 to 571 s each on 16 vCPUs (AMD EPYC).", "RPBE single point, with a search for lower electronic states, in the DFT code, 2 runs (152 atoms): 365 to 698 s each on 16 vCPUs (AMD EPYC, Intel Xeon).", "r²SCAN relaxation, 5 runs (152 atoms): 291 to 816 s each on 16 vCPUs (AMD EPYC, AMD EPYC 9755, Intel Xeon).", "r²SCAN single point, with a search for lower electronic states, in the DFT code, in which at least one calculation stopped for want of memory (152 atoms): 11,388 s on 16 vCPUs (Intel Xeon).", "r²SCAN single point, with a search for lower electronic states, in the DFT code (152 atoms): 4,555 s on 32 vCPUs (AMD EPYC).", "PBEsol single point, with a search for lower electronic states, in the DFT code, 2 runs (152 atoms): 32 to 33 s each on one H100.", "PBEsol single point, with a search for lower electronic states, in the DFT code (152 atoms): 39 s on one H200.", "RPBE single point, with a search for lower electronic states, in the DFT code, 2 runs (152 atoms): 44 to 45 s each on one H100.", "RPBE single point, with a search for lower electronic states, in the DFT code (152 atoms): 33 s on one H200."]}